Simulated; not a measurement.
{"material": "amorphous Si₁₉Ge₆Te₄₀.₅Se₃₄.₅", "family": "chalcogenide glasses", "design": {"Ge": 6, "As": 0, "Sb": 0, "Si": 19, "Ga": 0, "chalcogens": {"Te": 54, "Se": 46}}, "nominal_atomic_percent": {"Si": 19, "Ge": 6, "Te": 40.5, "Se": 34.5}, "method": "One small cell of this glass, which a learned potential quenched from the melt. r²SCAN-D3 in the DFT code relaxed the atoms without spin, in a cell whose volume the potential had set, and HSE06 was run on the result. A gap lies between a cell's highest filled and lowest empty levels at Γ. The gap without tail states leaves about four orbitals per hundred atoms out of each band. The formation energy is from the elements' crystals, with no correction. The quench is many orders of magnitude faster than any real melt's, and the glass has no hydrogen or pores, so a deposited film may be denser or lighter. This composition may crystallise or unmix when it is really melted. In tests r²SCAN-D3 lowered the potential's resting cells by 20 to 75 meV/atom, so the potential's structures are approximate.", "check_against_measurements": "None of these values has been checked against measurements.", "atoms_in_the_cell": {"Ge": 4, "Se": 28, "Si": 15, "Te": 32}, "shows_crystalline_order": false, "formation_energy_ev_per_atom": -0.15, "r2scan_gap_ev": 0.886, "r2scan_gap_without_tail_states_ev": 1.423, "hse06_gap_ev": 1.284, "hse06_gap_without_tail_states_ev": 1.886, "relaxation": {"converged": true, "steps": 19, "energy_change_ev": -2.405, "largest_force_left_ev_per_angstrom": 0.031}, "structure_from_the_learned_potential": {"cubic_cell_side_angstrom": 14.071, "positions_angstrom": {"Ge": [[5.988, 12.089, 10.278], [7.261, 0.328, 4.231], [12.825, 9.395, 1.078], [6.642, 7.816, 14.026]], "Se": [[12.874, 2.128, 8.619], [10.649, 6.117, 3.869], [10.127, 3.029, 6.129], [13.475, 7.732, 8.204], [5.746, 0.476, 10.021], [3.552, 13.896, 6.922], [7.023, 1.115, 6.476], [12.857, 9.666, 12.788], [1.449, 6.944, 12.365], [7.26, 11.054, 1.283], [13.89, 7.749, 4.347], [4.462, 4.06, 11.052], [0.552, 10.613, 2.05], [8.9, 8.275, 13.265], [2.388, 6.804, 6.856], [1.309, 10.45, 6.485], [3.995, 3.625, 7.598], [1.066, 4.738, 9.395], [5.853, 12.487, 4.444], [2.062, 1.253, 10.006], [13.338, 12.347, 8.304], [7.5, 3.778, 8.616], [12.977, 7.017, 1.104], [12.624, 14.032, 11.453], [2.591, 7.558, 1.707], [13.228, 4.667, 6.13], [6.503, 11.568, 7.877], [9.996, 6.455, 7.507]], "Si": [[5.745, 13.276, 6.584], [0.436, 5.065, 11.552], [2.88, 3.351, 9.566], [13.373, 7.455, 12.984], [12.34, 2.581, 6.446], [5.436, 4.646, 9.037], [11.233, 11.457, 8.116], [1.471, 8.875, 3.189], [0.688, 8.287, 6.402], [3.92, 7.609, 5.398], [12.179, 0.046, 9.206], [11.336, 8.292, 7.672], [11.016, 5.145, 5.899], [3.727, 14.001, 9.191], [9.179, 10.219, 0.337]], "Te": [[4.055, 6.176, 3.319], [4.064, 11.01, 13.9], [12.104, 5.861, 11.51], [6.252, 7.425, 6.326], [9.984, 11.952, 12.777], [8.551, 4.715, 3.242], [10.697, 10.046, 2.34], [6.457, 8.818, 2.359], [2.383, 0.305, 2.461], [13.356, 0.924, 4.852], [9.691, 13.546, 3.91], [3.006, 3.712, 0.153], [2.236, 3.034, 2.711], [3.194, 11.572, 9.876], [8.698, 1.699, 11.712], [12.56, 2.418, 2.678], [2.213, 12.291, 12.367], [6.354, 2.059, 2.513], [3.249, 10.013, 4.696], [6.277, 5.239, 14.048], [10.564, 9.618, 9.69], [8.55, 4.441, 10.843], [8.922, 4.692, 0.517], [9.833, 13.509, 8.532], [10.385, 0.973, 1.73], [7.844, 13.505, 13.536], [0.538, 3.059, 13.081], [5.63, 7.185, 8.994], [4.963, 8.897, 12.334], [4.808, 0.177, 1.132], [11.049, 10.141, 5.968], [11.427, 2.066, 12.315]]}}, "structure_relaxed_by_dft": {"cubic_cell_side_angstrom": 14.071, "positions_angstrom": {"Ge": [[5.927, 11.807, 10.041], [7.214, 0.315, 4.054], [12.833, 9.612, 0.814], [6.816, 7.621, 0.525]], "Se": [[12.553, 2.158, 8.746], [10.891, 6.32, 3.855], [10.164, 3.115, 5.832], [13.427, 8.154, 8.041], [5.714, 0.253, 10.089], [3.443, 13.847, 6.965], [6.813, 1.163, 6.26], [12.827, 9.86, 12.519], [1.51, 7.227, 12.198], [7.313, 11.023, 1.652], [0.05, 7.688, 4.237], [4.644, 3.98, 11.041], [0.812, 10.545, 1.705], [9.161, 7.939, 0.22], [2.474, 7.293, 7.132], [1.385, 10.683, 6.07], [4.057, 3.641, 7.592], [1.19, 4.749, 9.424], [5.688, 12.564, 4.281], [2.053, 1.304, 10.019], [12.956, 12.3, 8.545], [7.593, 3.671, 8.59], [12.927, 7.247, 0.866], [12.194, 13.984, 11.536], [2.723, 7.332, 1.631], [13.309, 4.605, 6.262], [6.424, 11.528, 7.608], [10.091, 6.404, 7.46]], "Si": [[5.608, 13.291, 6.449], [0.516, 5.264, 11.535], [2.983, 3.346, 9.589], [13.394, 7.658, 12.723], [12.293, 2.555, 6.498], [5.576, 4.609, 9.027], [10.839, 11.43, 8.159], [1.557, 8.78, 2.904], [0.726, 8.505, 6.272], [3.957, 7.736, 5.502], [11.805, 0.073, 9.281], [11.177, 8.408, 7.529], [11.143, 5.168, 5.821], [3.684, 13.98, 9.253], [9.122, 10.207, 0.451]], "Te": [[4.055, 6.174, 3.515], [4.81, 10.909, 13.605], [12.181, 6.005, 11.282], [6.302, 7.471, 6.342], [9.08, 11.451, 12.357], [8.467, 5.605, 3.748], [10.994, 10.876, 2.024], [6.382, 8.844, 2.827], [2.15, 0.183, 2.086], [13.408, 0.815, 5.052], [9.731, 13.773, 4.036], [3.087, 3.781, 0.218], [2.533, 2.824, 2.708], [3.014, 11.545, 9.704], [8.619, 2.204, 12.21], [12.852, 2.204, 2.777], [2.386, 11.223, 12.397], [6.393, 1.572, 1.865], [3.28, 10.048, 4.422], [6.482, 5.085, 0.297], [10.232, 9.436, 9.613], [8.569, 4.634, 10.726], [8.707, 3.931, 1.556], [9.476, 13.51, 8.539], [10.549, 0.805, 1.636], [8.103, 13.566, 13.93], [0.486, 3.482, 13.294], [5.771, 7.156, 9.047], [5.394, 8.315, 12.589], [4.537, 13.947, 0.677], [10.77, 10.275, 5.889], [11.388, 2.13, 12.497]]}}, "run_times": ["a learned potential's quench at 0.5 K/ps in LAMMPS, 4 melts to a run, 4 runs (400 atoms): 6,054 to 11,433 s each on 4 vCPUs (AMD EPYC).", "a learned potential's quench of 6 small cells in LAMMPS (79 atoms): 412 s on 4 vCPUs (AMD EPYC).", "r²SCAN-D3 relaxation, 6 runs (79 to 81 atoms): 127 to 651 s each on 16 vCPUs (AMD EPYC, Intel Xeon).", "r²SCAN-D3 single point, 6 runs (79 to 81 atoms): 8 to 21 s each on 16 vCPUs (AMD EPYC).", "HSE06 single point, 6 runs (79 to 81 atoms): 40 to 56 s each on 16 vCPUs (AMD EPYC)."]}